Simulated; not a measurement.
{"film": "amorphous InGaZnO₄ of low density (4.75 g/cm³)", "defect": "one F in place of an O", "series": "F atoms in place of O in amorphous InGaZnO₄ of low density (4.75 g/cm³), from site to site", "method": "Plane-wave PAW DFT in our DFT code, at the one k-point (¼, ¼, ¼) and at the film's own fixed lattice. r²SCAN found the structures, with the middle of a smooth cutoff at 330 eV in the searches and then at 540 eV. HSE06, DD-PBE0 and HISS are single points at those structures, at 510 eV. DD-PBE0 has 1/ε∞ = 0.337 of exact exchange, by the film's calculated ε∞, and HISS is a double range-separated hybrid. An even number of electrons was relaxed without spin, and then tested for a lower magnetic state in r²SCAN, but not in the hybrids. \"HSE06, relaxed\" is no single point, but has each structure converged again in HSE06. At each charge DFT relaxed starting structures about the site. Where a first round of those gave a form of the wanted sort, with an even number of electrons, a learned potential proposed more. The lowest form of that sort was taken, which needn't be the lowest in the cell. Where hops were searched, it then settled, step by step, into any lower minimum that it reaches with its charge kept, either over less than 0.2 eV or, if that minimum is no hop away, by a way no higher than its lowest hop. The film wasn't annealed about it. At +1 it's the ion F⁻ at the chosen O's site, or within 2.5 Å of it. At −1, r²SCAN searched for a form that traps two further electrons on metals, of which one lies within 4.2 Å of that site or of the ion. Where there is none, or the level (+1/−1) lies over the conduction edge, it's a shallow donor as far as this search shows, and any such trap is at most metastable. Its starts had the ion at or beside its site, so that form and level are for an ion that has had no time to diffuse away. Parting into a neutral vacancy and a distant ion is often lower, and is estimated apart, where both were calculated. That adds the vacancy's formation energy to that of the added ion that is its cell's lowest in r²SCAN, with no interaction or barrier. Charge 0 wasn't searched, since all three traps of one electron that we tested gave it to the band in a larger cell. A hop moves the defect by over 1.5 Å, or changes which anions are bonded to each other. It keeps its charge all the way, and in r²SCAN has a barrier back of at least 0.15 eV. Ways on which the charge leaves for a band weren't aimed at, and don't count. A move of under 2.5 Å counts only if the ion both loses a metal and gains one. Changing places with an O was hardly searched. A hop may only cross the void that it's in, and leaving that can take several times as much, so the lowest doesn't show how mobile it is. Its hops were aimed at places between the film's atoms. Most leave its own site vacant, though an O may move in. Those by way of a second vacancy, which may be far lower, weren't searched. A hop's barrier is r²SCAN's highest saddle over the start, with no zero-point energy or correction for images. Where it has several, those within 0.1 eV of that one were tested too, and some lower ones, as where its prefactor is large. Its rate adds the waiting time over any of them that lengthens the wait by a quarter or more in some method. An untested one may still be the slowest. A rate is along that one way, and counts no time in any minimum but the start. A hop's end may fall further. A single hop may be undone, so these aren't the activation energies of diffusion. Climbing-image nudged elastic bands (NEBs) ran towards the likeliest neighbouring minima. A saddle was sought at each hump, and any that converged was relaxed down both sides, until saddles, or NEBs with no hump, joined the two ends, or a few rounds had run. The lowest hops found are given, with each sort of end in turn. Rates are from harmonic transition-state theory with quantum modes and no thermal expansion, times Skodje and Truhlar's tunnelling factor for a parabolic barrier. A prefactor is one saddle's rate divided by exp(−barrier/kT), so it includes the zero-point energy, which the barrier leaves out. Every method's rate has r²SCAN's prefactor, in which any other mode within 15 cm⁻¹ of zero counts as 15. The modes are the whole cell's, at the lower cutoff. Structures and charges are r²SCAN's. A way that was still unjoined after a few rounds of NEBs was dropped, unless those put it under every joined hop, in which case more were run. In, Ga and Zn count as bonded to O, F or N within 2.65, 2.35 and 2.5 Å, and to Cl within 0.35 more. Two anions are bonded within 2.1 Å, or 2.3 with Cl. A metal's count of O leaves out an added O₂. Its bond to O is broken or made if it passes that length by 0.15 Å on both sides.", "film's_making": "The film is modelled by 8 cubic, periodic and stoichiometric cells of 168 atoms, with no surface and no hydrogen of their own. A learned potential cooled each from a melt, at 10 K/ps from 1,900 to 700 K, in a swollen box that it then released, which left it less dense, with wider voids. r²SCAN relaxed the cells to zero pressure, though a cube keeps a shear stress of about 1 GPa, and aged them: it put a vacancy (neutral, and +2) or a proton at each O, or a hydride beside each metal atom, relaxed, undid that and relaxed again, and kept any form that was over 0.04 eV lower with no O–O or metal–metal bond. A wider search can still find lower ones. A sputtered or ALD film isn't made so, and its structure may differ.", "known_errors": "At 14 sites of seven such defects in two compositions, r²SCAN's search was repeated with about twice the starts and paths. Two, of F and Cl in an O's place, found lower starts and hadn't ended. Of the others' 14 lowest barriers, eight stayed within 0.05 eV, and six fell, by 3 to 23%, so a lower hop is often missed. Converged again in cells four times as large, in r²SCAN at the lower cutoff, 13 barriers moved by 0.06 eV (root mean square; 4% of their mean), and one of them by about 20%. Another, which moves 26 atoms, didn't converge there. At the same structures, 94 r²SCAN barriers, none of them O₂'s, differed in VASP by 0.05 eV (root mean square; 4% of their mean), and the oxide ion's by 9%. Against the RPA at the same structures, 131 barriers of F, Cl, N₂ and the oxide ion differed by 8% in r²SCAN, 4% in HSE06, 5% in DD-PBE0 and 14% in HISS (root mean squares, over their mean of 1.3 eV). These defects' prefactors weren't tested, and nor was the harmonic approximation.", "lab_check": "We know of no measured barrier or rate that is surely this defect's, so these values are unchecked.", "cell": {"atoms": "In24 Ga24 Zn24 O96", "side_Å": 13.84, "film's_density_g/cm³": 4.75}, "site": "cell 6, site 102 (In2GaZn), an O that was chosen at random, apart from its cell's others", "charges": [{"charge": "+1", "start": {"it_is": "a fluoride ion", "its_anions": [{"atom": "F", "its_metals_(and_how_many_O_each_has)": "Ga at 1.87 Å (3 O), Zn at 2.24 Å (4 O)", "Bader_charge_e": -0.8}]}, "search": "36 relaxations at neighbouring places, 35 NEBs and 44 saddles, some of which may be the same", "hops": [{"hop": "F changes places with an O", "its_move_Å": 3.19, "its_metals": {"kept": "none", "lost": "GaZn", "gained": "In2Zn"}, "from_its_site_at_the_start_and_the_end_Å": [0.4, 3.2], "an_O_ends_within_1_Å_of_where_it_was": true, "saddles_on_the_way": 3, "film's_change": {"furthest_move": "F by 3.19 Å", "move_over_0.5_Å": "1 F and 1 O", "bonds_broken": "1 In–O and 1 Zn–O", "bonds_made": "1 Ga–O"}, "saddle": {"its_unstable_mode_moves_most": "F", "its_anions": [{"atom": "F", "its_metals_(and_how_many_O_each_has)": "Ga at 1.86 Å (4 O), In at 2.51 Å (5 O), In at 2.58 Å (5 O)", "Bader_charge_e": -0.8}], "atoms_within_3.5_Å_of_the_moving_F_xyz": "F 0.00 0.00 0.00; Ga 1.13 -1.42 -0.37; O 1.79 -0.03 -1.64; In -1.70 1.73 0.68; Zn -1.68 -1.14 1.50; O -0.12 -2.23 1.19; In 1.44 2.10 -0.44; O 0.29 2.28 1.25; O -2.62 -0.15 0.10; O -1.64 1.98 -1.44; O -1.48 0.64 2.53; Ga -2.48 -0.42 -1.69; Zn 0.43 1.05 2.81; O 2.64 -1.66 0.71; Zn 0.64 0.34 -3.19; O -1.14 -0.57 -3.03; O 3.23 1.11 0.38; O 1.90 -0.29 2.91", "imaginary_wavenumber_cm⁻¹": 55}, "end": {"it_is": "a fluoride ion", "its_anions": [{"atom": "F", "its_metals_(and_how_many_O_each_has)": "Zn at 2.08 Å (3 O), In at 2.12 Å (4 O), In at 2.48 Å (4 O)", "Bader_charge_e": -0.8}]}, "end_over_the_start_eV": {"r²SCAN": -0.5, "HSE06": -0.44, "DD-PBE0": -0.46, "HISS": -0.48, "HSE06, relaxed": -0.44}, "barrier_eV": {"r²SCAN": 1.18, "HSE06": 1.28, "DD-PBE0": 1.32, "HISS": 1.41, "HSE06, relaxed": 1.25}, "barrier's_range_across_methods": {"eV": 0.23, "percent_of_their_mean": 17}, "zero-point_change_eV": -0.02, "other_saddles_that_slow_it": [{"over_r²SCAN's_highest_eV": {"r²SCAN": -0.06, "HSE06": -0.06, "DD-PBE0": -0.05, "HISS": -0.06}, "imaginary_wavenumber_cm⁻¹": 51, "zero-point_change_eV": -0.01, "prefactor_THz": {"100 °C": 1.4, "250 °C": 1.3, "400 °C": 1.3}}, {"over_r²SCAN's_highest_eV": {"r²SCAN": -0.06, "HSE06": -0.01, "DD-PBE0": 0.02, "HISS": 0.04}, "imaginary_wavenumber_cm⁻¹": 71, "zero-point_change_eV": -0.03, "prefactor_THz": {"100 °C": 15.0, "250 °C": 13.0, "400 °C": 13.0}}], "rates": {"100 °C": {"prefactor_THz": 8.2, "log10_of_the_rate_per_second": {"r²SCAN": -3.4, "HSE06": -4.7, "DD-PBE0": -5.4, "HISS": -6.7, "HSE06, relaxed": -4.3}, "range_in_decades": 3.3}, "250 °C": {"prefactor_THz": 7.6, "log10_of_the_rate_per_second": {"r²SCAN": 1.0, "HSE06": 0.1, "DD-PBE0": -0.4, "HISS": -1.3, "HSE06, relaxed": 0.4}, "range_in_decades": 2.3}, "400 °C": {"prefactor_THz": 7.4, "log10_of_the_rate_per_second": {"r²SCAN": 3.5, "HSE06": 2.8, "DD-PBE0": 2.4, "HISS": 1.7, "HSE06, relaxed": 3.0}, "range_in_decades": 1.8}}, "notes": ["Its rates count the other saddles given too, while the barrier and the prefactor beside them are those of r²SCAN's highest alone. A height over it is from single points at both saddles, as the search left them, with spin tested only at a narrow gap. Relaxed HSE06 takes HSE06's."]}], "barriers_of_the_other_hops_that_were_found,_in_r²SCAN_at_the_lower_cutoff_eV": [1.36, 1.72, 2.0, 2.03, 2.05, 2.48, 2.71], "notes": ["While its hops were searched, it settled 0.23 eV under the first search's lowest form, in r²SCAN, and they start from there.", "r²SCAN's search also met a minimum 0.50 eV under the start, with the defect 3.2 Å away and 2 of the atoms moved by over 0.5 Å."]}], "note_on_the_runs": "A run of rough relaxations has up to four, with the time of all and the steps of the longest.", "run_times": ["rough r²SCAN relaxations of a search, in our DFT code, 10 runs (168 atoms): 431 to 1,733 s each on 4 vCPUs (AMD EPYC, Intel Xeon).", "rough r²SCAN bands, with their saddles and descents, in our DFT code, 35 runs (168 atoms): 332 to 6,242 s each on 4 vCPUs (AMD EPYC, AMD EPYC 9755, Intel Xeon).", "r²SCAN saddle search and single point, in our DFT code (168 atoms): 617 s on 8 vCPUs (Intel Xeon).", "single points in HSE06, DD-PBE0, HISS, with the search for lower states, in our DFT code, 2 runs (168 atoms): 47 to 56 s each on one H100.", "HSE06 saddle search and single point, in our DFT code (168 atoms): 75 s on one H100.", "r²SCAN relaxation and single point, in our DFT code (168 atoms): 298 s on 8 vCPUs (Intel Xeon).", "HSE06 relaxation and single point, in our DFT code (168 atoms): 26 s on one H100.", "the whole cell's rough r²SCAN force constants, by finite differences, in our DFT code, 4 runs (168 atoms): 246 to 320 s each on one H100.", "single points in r²SCAN, HSE06, DD-PBE0, HISS, with the search for lower states, in our DFT code, 3 runs (168 atoms): 50 to 77 s each on one H100."]}